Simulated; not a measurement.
{"formula": "Ba2SnTe2S2", "space_group": "P2_1/m", "property": "Seebeck coefficient against doping and temperature", "of": {"carriers": "electrons"}, "method": {"name": "Boltzmann equation at a constant relaxation time, on r²SCAN's bands with spin–orbit coupling and without rVV10", "program": "The DFT code and BoltzTraP2 26.3.1", "known_error": "In our tests on 18 doped crystals with gaps under 1 eV in r²SCAN, it missed 76 measured coefficients by 24 μV/K in the median, and nine in ten by under 100. Our checks add no k-points between the lines that a note describes, so a value can occasionally be off by several times what they show, above all where many bands cross near an edge, as in a supercell."}, "notes": ["Each mass is that of one parabolic band with as many electrons and the same conductivity or Seebeck coefficient. Those are of the electrons alone, and count the undoped crystal's own among them.", "The values without an axis are for grains of all orientations side by side. In so low a symmetry the axes are the conductivity's principal ones, which are found anew at each doping and temperature.", "While one sign of carrier conducts, the coefficient depends on how the relaxation time changes with energy, and not on its length. The second set of values has scattering in proportion to the density of states, which in doped crystals missed measurements by more, nearly always falling short, and sometimes had the wrong sign.", "Doping only moves the Fermi level in the static crystal's bands, which is crude at 10²¹ per cm³. Phonon drag and polarons are left out, and whether the crystal can be so doped or so heated isn't calculated.", "The remaining notes are on the crystal's structure and ground state.", "Without spin–orbit coupling, a narrow gap in r²SCAN+rVV10 of a compound of Sb, Te, Hg or Tl can be too wide as well as too narrow."], "caution": "Some of these results are doubtful; see the notes after them.", "structure": {"cell": {"a": 7.555, "b": 7.127, "c": 9.043, "beta": 107.29}, "sites": [["Ba", "2e", 0.1939, 0.25, 0.0459], ["Ba", "2e", 0.2152, 0.25, 0.5581], ["Sn", "2e", 0.7649, 0.25, 0.6876], ["Te", "2e", 0.5903, 0.25, 0.3791], ["Te", "2e", 0.6083, 0.25, 0.921], ["S", "4f", 0.0124, 0.0034, 0.2582]], "relaxed_in": "r²SCAN+rVV10", "starting_structure": "a guess, made by putting other elements into another crystal's structure, and relaxing or resizing it with learned potentials"}, "values": {"net_doping_per_cm3": [1e+18, 1e+19, 1e+20, 1e+21], "seebeck_coefficient_microvolt_per_K": {"300 K": [-422, -231, -83, -34], "600 K": [-522, -326, -153, -63], "900 K": [-558, -391, -209, -86]}, "seebeck_coefficient_with_scattering_by_density_of_states_microvolt_per_K": {"300 K": [-371, -183, -46, 13], "600 K": [-459, -264, -93, -6], "900 K": [-490, -316, -134, -26]}, "seebeck_coefficient_by_axis_microvolt_per_K": {"best conducting": {"300 K": [-423, -232, -84, -37], "600 K": [-524, -329, -156, -68], "900 K": [-582, -396, -214, -93]}, "second": {"300 K": [-421, -229, -80, -18], "600 K": [-515, -320, -143, -30], "900 K": [-530, -374, -188, -41]}, "third": {"300 K": [-415, -223, -73, -22], "600 K": [-507, -311, -136, -38], "900 K": [-387, -367, -185, -52]}}, "conductivity_over_relaxation_time_1e18_per_ohm_m_s": {"300 K": [0.074, 0.74, 6.9, 52], "600 K": [0.07, 0.69, 6.6, 51], "900 K": [0.069, 0.65, 6.2, 49]}, "conductivity_over_relaxation_time_by_axis_1e18_per_ohm_m_s": {"best conducting": {"300 K": [0.17, 1.7, 16, 130], "600 K": [0.16, 1.6, 16, 130], "900 K": [0.16, 1.6, 15, 130]}, "second": {"300 K": [0.028, 0.28, 2.6, 14], "600 K": [0.026, 0.26, 2.4, 13], "900 K": [0.025, 0.23, 2.1, 12]}, "third": {"300 K": [0.022, 0.21, 1.8, 9.8], "600 K": [0.019, 0.19, 1.6, 9.1], "900 K": [0.019, 0.16, 1.4, 8.3]}}, "undoped_seebeck_coefficient_microvolt_per_K": {"600 K": -264, "900 K": -239}, "undoped_seebeck_coefficient_with_scattering_by_density_of_states_microvolt_per_K": {"600 K": -326, "900 K": -272}, "undoped_seebeck_coefficient_by_axis_microvolt_per_K": {"best conducting": {"600 K": -724, "900 K": -556}, "second": {"600 K": 589, "900 K": 426}, "third": {"600 K": -89, "900 K": -102}}, "undoped_conductivity_over_relaxation_time_1e18_per_ohm_m_s": {"600 K": 0.00053, "900 K": 0.02}, "undoped_conductivity_over_relaxation_time_by_axis_1e18_per_ohm_m_s": {"best conducting": {"600 K": 0.00092, "900 K": 0.036}, "second": {"600 K": 0.00045, "900 K": 0.015}, "third": {"600 K": 0.00023, "900 K": 0.0081}}, "undoped_carriers_of_each_sign_per_cm3": {"600 K": 4900000000000000.0, "900 K": 2e+17}, "fermi_level_above_the_conduction_band_bottom_eV": {"300 K": [-0.06, 0.01, 0.13, 0.44], "600 K": [-0.18, -0.06, 0.1, 0.42], "900 K": [-0.32, -0.14, 0.06, 0.4]}, "conductivity_mass_in_electron_masses": {"300 K": [0.38, 0.38, 0.41, 0.54], "600 K": [0.4, 0.41, 0.43, 0.56], "900 K": [0.43, 0.44, 0.45, 0.58]}, "seebeck_mass_in_electron_masses": {"300 K": [0.57, 0.58, 0.62, 1.1], "600 K": [0.62, 0.63, 0.67, 1.1], "900 K": [0.69, 0.7, 0.74, 1.0]}, "highest_power_factor_over_relaxation_time_1e10_W_per_m_K2_s": {"300 K": 6.0, "600 K": 20, "900 K": 37}, "doping_at_that_power_factor_per_cm3": {"300 K": 1e+21, "600 K": 1e+21, "900 K": 7e+20}, "seebeck_coefficient_at_that_power_factor_microvolt_per_K": {"300 K": -34, "600 K": -63, "900 K": -99}, "with_a_coefficient_of_at_least_100_microvolt_per_K": {"highest_power_factor_over_relaxation_time_1e10_W_per_m_K2_s": {"300 K": 5.0, "600 K": 17, "900 K": 37}, "doping_at_that_power_factor_per_cm3": {"300 K": 5e+19, "600 K": 3e+20, "900 K": 7e+20}, "seebeck_coefficient_at_that_power_factor_microvolt_per_K": {"300 K": -122, "600 K": -101, "900 K": -101}}, "gap_of_these_bands_eV": 0.92}, "ground_state": {"method": "r²SCAN+rVV10", "program": "dft", "energy_above_hull_meV_per_atom": 0, "magnetic_order": "none"}, "notes_on_the_results": {"notes": ["The undoped crystal's own electrons and holes change the coefficient by 10 μV/K or more up to 10¹⁸ per cm³ at 900 K, and the second set's often at heavier doping and lower temperature too. Those values hang on the gap, and on giving electrons and holes the same relaxation time. r²SCAN usually makes a gap too narrow. HSE06 gives these bands a gap of 1.30 eV.", "The bands have a gap of 0.92 eV, against a gap of 1.01 eV without spin–orbit coupling.", "Within 0.3 eV of their bottom, the conduction bands have minima at the zone-boundary point k = (0.5, 0, 0) (one valley). Here k is in the reciprocal axes of the conventional cell. Valleys with a barrier of under 15 meV between them count as one. Where two bands cross, the interpolation can make the crossing look like a valley.", "The sums count the calculated bands' states within 1.2 eV of the band edges, with BoltzTraP2's limit on the Fermi function's argument (fd._FD_XMAX) set to 60. For the second set, our script finds the mean squared velocity at each energy in bins of 0.005 meV, on up to eight randomly shifted k-meshes.", "BoltzTraP2 interpolated the bands from 1,226 k-points that symmetry leaves distinct, and misses further points near the edges by about 1 meV. The crystal's lattice planes lie up to 8.6 Å apart, so each k-point near a band edge was put on a line of 12 across the zone, at right angles to those planes. As a check, the sums were repeated with lines of half as many, and with a Fourier series that is smoother from one line to the next, each time with other random shifts. That changes the given tables of Seebeck coefficients and conductivities by 4% or less, with a coefficient's size taken as at least 86 μV/K and at most 500.", "The undoped values hang on the gap, and the coefficient above all on the assumption that electrons and holes have the same relaxation time. At 600 K they hold only for a perfect crystal, since a real one's defects can outnumber so few carriers. At 300 K so few carriers cross the gap that they aren't given.", "The highest power factor is sought among the dopings of 10¹⁷ to 10²¹ per cm³ that give the coefficient the carriers' own sign, and leave the Fermi level within 0.5 eV of the gap. At 300 and 600 K it is still rising at one of those limits. At 300, 600 and 900 K its coefficient is under 100 μV/K in size, so the carriers' own conduction of heat would leave a poor thermoelectric."]}, "run_times": {"this_property": ["r²SCAN single point (14 atoms, 24 k-points): 14 s on 4 vCPUs (AMD EPYC).", "r²SCAN single point (14 atoms, 90 k-points): 10 s on 16 vCPUs (AMD EPYC).", "r²SCAN single point with band energies (14 atoms, 24 k-points, bands at 76 k-points): 12 s on 16 vCPUs (AMD EPYC).", "r²SCAN single point with band energies, 2 runs (14 atoms, 24 k-points): 17 s (bands at 10 k-points) and 20 s (bands at 21 k-points) on 4 vCPUs (AMD EPYC).", "r²SCAN+SOC single point with band energies, 4 runs (14 atoms, 24 k-points): from 20 s (bands at 32 k-points) to 3.3 min (bands at 193 k-points) on 16 vCPUs, summing to 5.7 min.", "r²SCAN+SOC single point with band energies, 4 runs (14 atoms, 24 k-points, bands at 223 k-points): 2.6 to 5.7 min each on 16 vCPUs (Intel Xeon), summing to 15 min.", "BoltzTraP2, band interpolation and Boltzmann transport, 3 runs (14 atoms, 8 bands): from 19 s to 37 s (both of those: 1,226 irreducible k-points) on 4 vCPUs (AMD EPYC), summing to 90 s.", "BoltzTraP2, band interpolation and search for valleys (14 atoms, 8 bands, 340 irreducible k-points): 7 s on 4 vCPUs (AMD EPYC).", "Together these used 5.7 vCPU-hours."]}}